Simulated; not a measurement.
{"formula": "SnB5O7F3", "space_group": "Cmc2_1", "property": "orbital make-up of the electronic states", "method": {"name": "r²SCAN, with Löwdin's projections of the states", "program": "our DFT code", "known_error": "In our tests on 61 crystals, our DFT code and VASP agreed within 0.05 eV on a centre and 1 point on a share nine times in ten, but another choice of orbitals often changes a share by 10 to 60% of itself, and typically moves a centre by 0.1 eV, or by 0.3 for an early metal's d and 0.7 for a metal's p."}, "notes": ["Our DFT code projects the states on free atoms' orbitals, made orthogonal by Löwdin's method, and our own script averages over energy, so counts and shares are approximate.", "A shell's centre is the mean energy of the middle 80% of its filled states, over all its element's atoms, and its marks are the means around their 10% and 90% points. Its count includes its share of the bonds, so a formally empty shell has one too.", "What a shell has below the lowest energy that is counted, as in the 2s bands of N, O and F, is left out, so its count can be short.", "Energies are from the valence-band top, and states are counted down to −12 eV, or −17 for Sn 5s. A shell may have gaps between its marks, so its centre is a mean and needn't be a level. Weight in a distant band can pull a mark far out, and the centre too.", "The shares of the highest filled and the lowest empty state are means over any states that are degenerate with them. Those within 0.3 eV can differ, since a flatter band nearby can outweigh that state.", "The rest of the states lies in shells that aren't named, such as most elements' outer s, or in no orbital, as between the atoms.", "These states are calculated without spin–orbit coupling, which would split Sn 5p.", "The remaining notes are on the crystal's structure and ground state.", "The gap in r²SCAN is typically 20 to 30% too narrow, by our tests.", "With spin–orbit coupling a gap in r²SCAN is usually too narrow, so it needn't be nearer the real one than the gap without."], "structure": {"cell": {"a": 9.973, "b": 8.668, "c": 8.098}, "sites": [["Sn", "4a", 0, 0.2233, 0], ["B", "4a", 0, 0.1804, 0.3765], ["B", "8b", 0.136, 0.359, 0.5698], ["B", "8b", 0.2347, 0.2423, 0.312], ["O", "4a", 0, 0.3157, 0.4905], ["O", "8b", 0.1146, 0.1769, 0.2684], ["O", "8b", 0.1515, 0.2759, 0.7227], ["O", "8b", 0.2436, 0.3249, 0.4549], ["F", "4a", 0, 0.0459, 0.4816], ["F", "8b", 0.134, 0.4811, 0.099]], "relaxed_in": "r²SCAN", "starting_structure": "a guess, made by putting other elements into another crystal's structure, and relaxing or resizing it with learned potentials"}, "values": {"filled_shells": {"Sn 5s": {"electrons_per_atom": 1.9, "centre_eV": -2.78, "lower_mark_eV": -7.5, "upper_mark_eV": -0.2}, "Sn 5p": {"electrons_per_atom": 0.7, "centre_eV": -4.16, "lower_mark_eV": -7.3, "upper_mark_eV": -2.0}, "B 2p": {"electrons_per_atom": 1.0, "centre_eV": -6.26, "lower_mark_eV": -8.6, "upper_mark_eV": -3.3}, "O 2p": {"electrons_per_atom": 4.9, "centre_eV": -4.16, "lower_mark_eV": -8.6, "upper_mark_eV": -1.5}, "F 2p": {"electrons_per_atom": 5.5, "centre_eV": -4.54, "lower_mark_eV": -7.5, "upper_mark_eV": -2.6}}, "shares_within_0.3_eV_of_the_valence_band_top_percent": {"Sn 5s": 44, "O 2p": 42, "F 2p": 7, "B 2p": 2, "Sn 5p": 1, "the rest": 4}, "shares_within_0.3_eV_of_the_conduction_band_bottom_percent": {"Sn 5p": 81, "F 2p": 4, "O 2p": 4, "B 2p": 3, "the rest": 9}, "shares_of_the_highest_filled_state_percent": {"O 2p": 45, "Sn 5s": 42, "F 2p": 8, "Sn 5p": 1, "B 2p": 1, "the rest": 3}, "shares_of_the_lowest_empty_state_percent": {"Sn 5p": 81, "B 2p": 3, "F 2p": 3, "O 2p": 3, "the rest": 10}}, "ground_state": {"method": "r²SCAN", "program": "our DFT code", "energy_above_hull_meV_per_atom": 0, "magnetic_order": "none"}, "run_times": {"this_property": ["Our DFT code, r²SCAN single point with density of states (32 atoms, 48 k-points, 567-point k-mesh for the density of states): 57 s on 16 vCPUs (AMD EPYC)."]}}